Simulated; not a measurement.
{"property": "nucleation of a metal on a surface: a small cluster, flat against heaped", "metal": "Pd", "atoms": 3, "substrate": "TiN(111), with a full layer of F in the places of the next N", "series": ["Pd clusters on TiN(111), with a full layer of F in the places of the next N, by the number of atoms", "Clusters of 3 atoms on TiN(111), with a full layer of F in the places of the next N, by the metal", "Clusters of 3 Pd atoms, by the substrate"], "slab": "The slab was cut from the bulk crystal, with 7 atomic layers, of which 4 are Ti. The lowest 3 are held at the bulk's places. A held layer of O covers its back. Its cell has 108 atoms. The full, ordered layer is an idealised ending.", "method": "Plane-wave PAW DFT, with a dipole correction, a 3×3 k-mesh and 0.15 eV of Gaussian smearing, from which the energies are extrapolated to none. r²SCAN+rVV10 (cutoff 570 eV) chose the structures. RPBE (510 eV) and PBEsol (510 eV) relaxed those again wherever they give a value, with no wider search. All are on r²SCAN+rVV10's lattice. In the DFT code each final energy had a search for lower electronic states with collinear spins, which doesn't try every magnetic order. There is no spin–orbit, zero-point or thermal term, and no vibrations were calculated. The free atom is in each method's lowest state, which needn't be the real atom's.", "search": "The learned potentials PET-MAD-S v1.6.0 and PET-OMat-S v1.0.0 (with D3) and a third one relaxed 370 random, grown and altered starts, and any that split or came within 4.3 Å of its periodic image was dropped. r²SCAN+rVV10 at 450 eV on a 2×2 k-mesh shifted off Γ began to relax 19 of their low structures, and went on with 9, of which 5 had the full settings. A potential also chose some of the relaxations' steps, but every structure here ends on DFT's own forces (at most 0.06 eV/Å, or 0.08 in the other relaxed methods).", "definitions": "A cluster is heaped if an atom sits on top of others, or stands over 1.2 Å above one and clearly further from the slab, so an upright one counts. Any other is called flat, and can be tilted, puckered or even three-dimensional. Either may be a saddle. One under which a bond of the slab has parted counts apart, as reacted. Reactions, alloying and defects weren't searched for. But for their difference, the energies are of the lower of flat and heaped, and a positive binding is a gain.", "known_errors": "This method missed our own marks against measurements. In r²SCAN+rVV10, dimers' binding on metals had a median error of 47% (0.09 eV; always guessing the measured median gives 34%), too strong in 6 of 14, with the right sign in 10 of 11 changes over 0.1 eV. Lone atoms' binding, nearly all on metals, had a median error of 26% (0.53 eV; always guessing the measured median gives 15%), too strong in 21 of 26, with the right sign in 48 of 62 changes over 0.1 eV. Whether the flat cluster of six is the lower gave the observed wetting in 50 of 59 pairs, and wrongly said 'wets' in 9 and 'does not wet' in 0, while guessing that metals alone are wetted gets 50. No nitride, silica or passivated face was among these. A search of twice the effort from another seed, on 25 random pairs of this sort, ended over 0.1 eV lower for 8 of 129 structures and as much higher for 1 (by at most 1.2 eV, or 11% of that one's binding against free atoms). It found 6 forms that the first hadn't, and missed 3. With a denser mesh (and a metal one layer thicker) or a wider sheet, the binding per atom of 12 clusters of four against free atoms moved by at most 0.09 eV (2%). Heaped less flat moved by at most 0.11 eV (10% of its mean size), but for one case whose new search missed the lowest heap, by 2.0 eV.", "doubts": ["Bulk Pd is magnetic in r²SCAN+rVV10 and RPBE, which the real metal isn't.", "Some of these results are doubtful; see the notes after them."], "energies_eV": {"heaped less flat, for the whole cluster (positive if flat is lower)": {"r²SCAN+rVV10": -0.34, "RPBE": 0.01}, "binding per atom, against lone adatoms": {"r²SCAN+rVV10": 0.61}, "binding of the last atom, against a lone adatom": {"r²SCAN+rVV10": 1.97}, "energy per atom over the bulk metal": {"r²SCAN+rVV10": 2.72, "RPBE": 2.03}, "binding per atom, against free atoms": {"r²SCAN+rVV10": 1.72, "RPBE": 1.06}}, "agreement_on_the_sign": {"heaped less flat, for the whole cluster (positive if flat is lower)": "too close to tell, as a value is within 0.05 eV of zero"}, "changes_of_form": ["In PBEsol the heaped cluster reacted with the surface."], "reacted_over_the_lowest_intact_in_r²SCAN+rVV10_eV": -1.26, "structures_in_r²SCAN+rVV10": {"surface_cell_ang": [[10.35, 0.0], [-5.17, 8.96]], "flat": {"shape": "planar", "raised_atoms": 0, "distances_between_neighbours_ang": [2.46, 2.52, 2.52], "each_atom's_nearest_in_the_slab_ang": ["F 3.13, F 3.16, F 3.31", "F 3.04, F 3.10, F 3.14", "F 3.14, F 3.36, F 3.41"], "heights_over_the_clean_slab's_highest_atom_but_H_ang": [2.65, 2.53, 2.76], "largest_move_of_a_slab_atom_but_H_ang": 0.12, "bader_charge_e": 0.04, "atoms'_Hirshfeld_moments_muB": [0.7, 0.5, 0.7], "moment_of_the_cell_muB": 1.8, "work_function_eV": 4.77, "binding_within_the_cluster_lifted_off_and_frozen_eV": 4.22, "binding_of_that_frozen_cluster_to_the_slab_eV": 0.59, "distance_to_its_periodic_image_ang": 8.3, "atoms_from_its_middle_ang": ["Pd 1.43 0.02 0.00", "Pd -0.73 -1.26 -0.11", "Pd -0.70 1.24 0.11"], "nearest_slab_atoms_ang": ["F -0.04 -2.84 -2.62", "F -0.02 0.17 -2.76", "F -2.61 -1.35 -2.62", "F 2.59 -1.31 -2.61", "F 2.59 1.65 -2.63", "F -2.61 1.69 -2.62", "F -0.04 3.17 -2.63"]}, "heaped": {"shape": "planar", "raised_atoms": 1, "distances_between_neighbours_ang": [2.5, 2.5, 2.54], "each_atom's_nearest_in_the_slab_ang": ["F 2.95", "F 2.30", "F 2.30"], "heights_over_the_clean_slab's_highest_atom_but_H_ang": [2.85, 1.61, 1.61], "largest_move_of_a_slab_atom_but_H_ang": 0.43, "bader_charge_e": -0.08, "atoms'_Hirshfeld_moments_muB": [0.5, 0.3, 0.3], "moment_of_the_cell_muB": 1.0, "work_function_eV": 4.64, "binding_within_the_cluster_lifted_off_and_frozen_eV": 4.2, "binding_of_that_frozen_cluster_to_the_slab_eV": 0.95, "distance_to_its_periodic_image_ang": 8.2, "atoms_from_its_middle_ang": ["Pd 0.59 -1.02 0.83", "Pd -1.39 -0.13 -0.41", "Pd 0.80 1.14 -0.42"], "nearest_slab_atoms_ang": ["F 0.28 2.77 -1.96", "F -2.54 1.13 -1.96", "Ti 1.12 0.88 -3.07", "Ti -1.32 -0.54 -3.07", "F 0.53 -0.93 -2.12", "F 3.07 0.86 -2.08", "F -2.28 -2.23 -2.08"]}, "reacted": {"shape": "a line", "distances_between_neighbours_ang": [2.53, 2.53], "each_atom's_nearest_in_the_slab_ang": ["F 2.44, Ti 2.49, F 2.61, Ti 2.62, F 2.74", "Ti 2.50, F 2.54, Ti 2.69, Ti 2.69, F 2.78, F 2.78", "F 2.44, Ti 2.49, F 2.61, Ti 2.62, F 2.74"], "heights_over_the_clean_slab's_highest_atom_but_H_ang": [1.01, 0.9, 1.01], "slab_bonds_parted": {"F–Ti": 3}, "largest_move_of_a_slab_atom_but_H_ang": 1.79, "bader_charge_e": -0.96, "atoms'_Hirshfeld_moments_muB": [0.0, 0.0, 0.0], "moment_of_the_cell_muB": 0.0, "work_function_eV": 4.31, "distance_to_its_periodic_image_ang": 6.5, "atoms_from_its_middle_ang": ["Pd 2.17 1.29 0.04", "Pd 0.03 -0.05 -0.07", "Pd -2.20 -1.24 0.04"], "nearest_slab_atoms_ang": ["F 3.75 2.81 -1.04", "F -4.31 -1.84 -1.04", "Ti 1.77 2.61 -2.04", "Ti -3.15 -0.23 -2.03", "Ti -0.67 1.17 -2.14", "F 1.21 -2.10 -0.99", "F 3.75 -0.49 -1.04", "F -1.45 -3.50 -1.04", "Ti 1.84 -0.25 -2.06", "Ti -0.70 -1.72 -2.06", "F -2.24 1.34 -0.89", "F -0.04 2.61 -0.89", "Ti 4.43 1.16 -2.26", "Ti -3.22 -3.26 -2.26", "N 0.19 -0.33 -3.30", "N 2.71 1.19 -3.29", "N -2.39 -1.76 -3.29"]}}, "lone_adatom": {"binding_against_the_free_atom_eV": {"r²SCAN+rVV10": 1.11, "PBEsol": 0.99}, "in_r²SCAN+rVV10": {"each_atom's_nearest_in_the_slab_ang": ["F 2.17, F 2.17, Ti 2.42"], "heights_over_the_clean_slab's_highest_atom_but_H_ang": [0.89], "largest_move_of_a_slab_atom_but_H_ang": 0.78, "bader_charge_e": 0.14, "atoms'_Hirshfeld_moments_muB": [0.0], "moment_of_the_cell_muB": 0.0, "work_function_eV": 4.0}}, "free_atom's_unpaired_electrons": {"r²SCAN+rVV10": 0.0, "RPBE": 0.0, "PBEsol": 0.0}, "bulk_metal_cohesive_energy_eV": {"r²SCAN+rVV10": 4.44, "RPBE": 3.09, "PBEsol": 4.44}, "clean_slab_in_r²SCAN+rVV10": {"work_function_eV": 4.28}, "other_runs": "Those of the lone adatom, the clean slab and the other references are in this pair's record of two atoms, and each smaller cluster's in its own.", "notes_on_the_results": {"doubts": ["With 2 and 3 Pd a reacted structure lies lower in r²SCAN+rVV10, so the intact ones that the energies use are only metastable."]}, "run_times": ["relaxations with a learned potential, and not DFT, 4 runs (111 atoms): 1 to 21 s each on one shared H100.", "search for a cluster's structures on the learned potential PET-MAD-S v1.6.0 (111 atoms): 513 s on 8 vCPUs (Intel Xeon).", "search for a cluster's structures on the learned potential PET-OMat-S v1.0.0 (111 atoms): 350 s on 8 vCPUs (Intel Xeon).", "r²SCAN+rVV10 points of a first look at a cluster, in the DFT code, 6 runs (111 atoms): 11 to 12 s each on one H100.", "r²SCAN+rVV10 points of a first look at a cluster (first steps chosen on PET-OMat-S v1.0.0, corrected to them), in the DFT code, 8 runs (111 atoms): 18 to 22 s each on one H100.", "r²SCAN+rVV10 points of a first look at a cluster (first steps chosen on PET-MAD-S v1.6.0, corrected to them), in the DFT code, 5 runs (111 atoms): 20 to 24 s each on one H100.", "r²SCAN+rVV10 points that relax a cluster (first steps chosen on PET-OMat-S v1.0.0, corrected to them), in the DFT code, 2 runs (111 atoms): 32 to 39 s each on one H100.", "r²SCAN+rVV10 points that relax a cluster (first steps chosen on PET-MAD-S v1.6.0, corrected to them), in the DFT code, 2 runs (111 atoms): 31 to 49 s each on one H100.", "r²SCAN+rVV10 points that relax a cluster, with the search for lower states, in the DFT code, 2 runs (111 atoms): 127 to 335 s each on one H100.", "r²SCAN+rVV10 points that relax a cluster, with the search for lower states (first steps chosen on PET-OMat-S v1.0.0, corrected to them), in the DFT code, 2 runs (111 atoms): 138 to 491 s each on one H100.", "r²SCAN+rVV10 points that relax a cluster, with the search for lower states (first steps chosen on PET-MAD-S v1.6.0, corrected to them), in the DFT code (111 atoms): 57 s on one H100.", "RPBE points that relax a cluster, with the search for lower states, in the DFT code, 2 runs (111 atoms): 68 to 129 s each on one H100.", "PBEsol points that relax a cluster, with the search for lower states, in the DFT code, 2 runs (111 atoms): 58 to 105 s each on one H100.", "r²SCAN+rVV10 single points of a cluster lifted off its slab, with the search for lower states, in the DFT code, 2 runs (3 atoms): 17 to 21 s each on one H100."]}